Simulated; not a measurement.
{"property": "local vibrational modes of a defect", "host": "hafnon, HfSiO₄", "formula": "HfSiO4", "defect": "N on a site of O paired with P on a site of Si", "symbol": "N_O–P_Si", "charge": "0", "space_group_of_the_host": "I4_1/amd", "series": ["Local modes of N on a site of O paired with another defect, in hafnon, HfSiO₄", "Local modes of N_O–P_Si in hafnon, HfSiO₄, by charge", "Local modes of N_O–P_Si(0) across hosts"], "method": "Every value is calculated by DFT, and not measured, in the plane-wave PAW program VASP 6.6.1, and is in the meta-GGA r²SCAN unless it's under another method's name. The cell has 96 sites, on the lattice of r²SCAN in our DFT code, with one mean-value k-point, a cutoff of 500 eV and the PAW files Hf_sv_GW, N_GW_new, O_GW_new, P_GW and Si. Each run began with a rough one in PBEsol. The form and spin that it starts from were the lowest at this charge in HSE06, in a search of many sites, shapes and spins in our DFT code, on an earlier build, in which this charge is stable for some Fermi levels. That leaves out states whose carrier spreads into the host's bands. Such a search misses a lower form in about 4% of cases. r²SCAN relaxed that start, and moved each light atom (P#2 and N#1) by ±0.02 Å along three axes. The other force constants began as the perfect supercell's in r²SCAN, with guessed springs for new bonds. Those that a local mode needs were then calculated, by further moves along it, until at least 95% of it lay along calculated moves. That analysis is by our own code. To compare methods, the screened hybrid HSE06 and the GGAs PBEsol and RPBE were each set to relax the defect in that cell, and to move it there along the highest of those modes, up to three (only the highest of a degenerate set), allowing for a small change in their shape. All keep that one lattice. Each method's own would change its values. There is no dispersion term, spin–orbit coupling, temperature or zero-point expansion of the lattice.", "lab_check": "For modes of heavier atoms, r²SCAN passed a check against 45 measured lines in semiconductors, with none in an oxide. It found no mode for one. Its harmonic values of the rest were 2.0% off on average and 9% at worst, and its changes between defects in one host were 8% off, with the right sign in 269 of the 270 that were over 3%. HSE06 was about 2% off, and PBEsol and RPBE 3 to 4% too low. Over both H and heavier atoms, 45 isotope shifts were 4.6% off. Most of the measured lines were read in abstracts, reviews and tables, and no mode in a gap of the host's bands was among them.", "known_error": "In 95 defects in oxides, nitrides and other crystals with wide gaps, a cell of about twice this size changed local modes by 0.5% on average and 2.6% at most, but for one that relaxed otherwise. A 2×2×2 k-mesh changed those of about 120 defects by 0.2% on average and 3% at most. Harder PAW files at 950 eV changed 115 defects' modes by 0.5% on average and 7% at most. Moving every atom changed three defects' by at most 0.2%. A mode near a band's edge can count as local in one cell and not in another, and one can be missed if it's weakly localised, above all in a gap, or if it lies mostly on a displaced neighbour. Under 1,000 cm⁻¹ HSE06's values, which come from its forces, are now and then rough. ", "definitions": "A local mode here lies outside the perfect crystal's phonon bands (over 1% above their top, or in a gap and 2.5% clear of them), and has at least 30% of its kinetic energy on the light atoms and their neighbours. The defect's other atoms may have modes of their own, which are given apart, and only where they were calculated and lie over 2% above the bands. The point group is that of the atoms within about 3 Å of the defect, to 0.05 Å. Modes that it makes degenerate are given as one, at their mean, since the cell's shape and its k-points can split them, and can lower the point group too. Wavenumbers are harmonic unless they're called anharmonic, and are for each element's commonest isotope. Whether a mode shows in infrared absorption or Raman scattering isn't calculated. A light atom's force constants and own wavenumbers are with every other atom held, along its three principal axes, and aren't lines of a spectrum. Its quartiles are those of the wavenumbers among which its kinetic energy along that axis is shared once all atoms move. Inside the host's bands these are rough, since they rest mostly on the perfect crystal's force constants, and are no sharp lines. A small v is a vacancy.", "structure_in_r²SCAN": {"shape": "One N lies on a 3-fold site of O, with 1 P at 1.55 Å, 2 Hf at 2.10 to 2.21 Å and 4 O at 2.42 to 2.69 Å. One P lies on a 4-fold site of Si, with 1 N at 1.55 Å and 3 O at 1.57 to 1.58 Å. Those two atoms are 1.55 Å apart.", "point_group": "Cs", "atoms_Å": {"N#1": "0.000 0.000 0.000", "P#2": "1.158 0.001 1.035", "O#3": "2.418 0.001 0.105", "O#4": "1.224 1.169 2.089", "O#5": "1.224 -1.168 2.089", "Hf#6": "-2.059 0.001 -0.428", "Hf#7": "1.150 0.000 -1.892", "O#8": "-0.894 0.001 -2.365"}, "largest_force_left_eV/Å": 0.004}, "electrons_in_r²SCAN": {"net_spin_μB": 0, "least_gap_within_one_spin_at_the_k_point_eV": 5.1, "energies_of_other_net_spins_above_it_unrelaxed_eV": {"2 μB": 5.37}}, "top_of_the_host's_phonon_bands_in_r²SCAN": "1117 cm⁻¹, from the force constants of a perfect cell of 180 sites. Those lack the long-range field of the longest longitudinal optical waves, which may lie higher, or in a gap. Without that field a gap among the optical bands can also close, and a mode in it then isn't listed.", "local_modes": [{"r²SCAN_wavenumber_cm⁻¹": 1204, "degeneracy": 1, "lies": "8% above the host's phonon bands", "motion": "It mainly stretches P#2–N#1.", "shares_of_its_kinetic_energy": {"N#1": 0.67, "P#2": 0.22}, "moves_for_a_longest_of_1": {"N#1": "-0.82 0.00 -0.57", "P#2": "0.25 0.00 0.30", "O#3": "0.12 0.00 -0.06", "O#4": "-0.01 -0.05 -0.04", "O#5": "-0.01 0.05 -0.04", "O#8": "0.07 0.00 0.10"}, "changes_of_bonds_with_those_moves": {"N#1–P#2": 1.38, "P#2–O#3": 0.11, "P#2–O#4": -0.27, "P#2–O#5": -0.27, "N#1–Hf#6": -0.92, "N#1–O#3": 0.96, "N#1–O#8": -0.94}, "direction_of_N#1's_move": "55° from the c axis", "isotopes_in_r²SCAN": [{"change": "¹⁵N in place of ¹⁴N at N#1", "wavenumber_cm⁻¹": 1178, "shift_cm⁻¹": -26.1}], "by_method_cm⁻¹": {"r²SCAN": 1204, "HSE06": 1208, "PBEsol": 1184, "RPBE": 1198}, "methods'_range_as_%_of_their_mean": 2.0}, {"r²SCAN_wavenumber_cm⁻¹": 708, "degeneracy": 1, "lies": "in the gap between the host's phonon bands, from 681 to 877 cm⁻¹, but so near them that the longest longitudinal optical waves, which the cell lacks, may reach it", "shares_of_its_kinetic_energy": {"P#2": 0.25, "N#1": 0.24, "O#4": 0.1, "O#5": 0.1, "O#3": 0.07}, "moves_for_a_longest_of_1": {"N#1": "-0.80 0.00 0.60", "P#2": "0.00 0.00 -0.67", "O#3": "0.44 0.00 0.26", "O#4": "-0.01 -0.56 0.19", "O#5": "-0.01 0.56 0.19", "O#8": "-0.06 0.00 0.14"}, "changes_of_bonds_with_those_moves": {"N#1–P#2": -0.26, "P#2–O#3": -0.2, "P#2–O#4": 0.16, "P#2–O#5": 0.17, "N#1–Hf#6": -0.68, "N#1–Hf#7": 0.93, "N#1–O#3": 1.22, "N#1–O#8": 0.17}, "direction_of_P#2's_move": "0° from the c axis", "isotopes_in_r²SCAN": [{"change": "¹⁵N in place of ¹⁴N at N#1", "wavenumber_cm⁻¹": 702, "shift_cm⁻¹": -5.4}], "by_method_cm⁻¹": {"r²SCAN": 708, "HSE06": 711, "PBEsol": 684, "RPBE": 690}, "methods'_range_as_%_of_their_mean": 4.0}], "light_atoms_in_r²SCAN": [{"atom": "P#2", "neighbours_Å": {"N#1": 1.553, "O#3": 1.566, "O#4": 1.575, "O#5": 1.575}, "principal_axes": [{"axis": "-0.41 0.00 -0.91", "force_constant_eV/Å²": 70.8, "own_wavenumber_cm⁻¹": 788, "quartiles_cm⁻¹": [390, 710, 990]}, {"axis": "-0.91 0.00 0.41", "force_constant_eV/Å²": 53.2, "own_wavenumber_cm⁻¹": 683, "quartiles_cm⁻¹": [370, 540, 960]}, {"axis": "0.00 -1.00 0.00", "force_constant_eV/Å²": 45.3, "own_wavenumber_cm⁻¹": 631, "quartiles_cm⁻¹": [340, 530, 890]}]}, {"atom": "N#1", "neighbours_Å": {"P#2": 1.553, "Hf#6": 2.103, "Hf#7": 2.214, "O#3": 2.42, "O#8": 2.529}, "principal_axes": [{"axis": "-0.83 0.00 -0.56", "force_constant_eV/Å²": 58.9, "own_wavenumber_cm⁻¹": 1069, "quartiles_cm⁻¹": [1000, 1200, 1200]}, {"axis": "0.56 0.00 -0.83", "force_constant_eV/Å²": 16.8, "own_wavenumber_cm⁻¹": 572, "quartiles_cm⁻¹": [400, 600, 670]}, {"axis": "0.00 1.00 0.00", "force_constant_eV/Å²": 7.4, "own_wavenumber_cm⁻¹": 379, "quartiles_cm⁻¹": [260, 320, 420]}]}], "bonds_by_method_Å": {"N#1–P#2": {"r²SCAN": 1.553, "HSE06": 1.555, "PBEsol": 1.561, "RPBE": 1.559}}, "host_crystal": {"primitive_cell_Å": ["3.2906 3.2906 2.9854", "-3.2906 -3.2906 2.9854", "3.2906 -3.2906 -2.9854"], "supercell_matrices": {"96 sites": [[-2, 0, 0], [0, 0, -2], [-2, -2, -2]]}}, "run_times": ["r²SCAN relaxation, force constants and local modes, in VASP, in the small cell (96 atoms): 4,813 s on 16 vCPUs (AMD EPYC).", "HSE06 relaxation and displacements, in VASP, in the small cell (96 atoms): 3,168 s on 32 vCPUs (AMD EPYC).", "PBEsol relaxation and displacements, in VASP, in the small cell (96 atoms): 591 s on 16 vCPUs (AMD EPYC).", "RPBE relaxation and displacements, in VASP, in the small cell (96 atoms): 546 s on 16 vCPUs (AMD EPYC).", "r²SCAN single point at another spin, in VASP, in the small cell (96 atoms): 947 s on 16 vCPUs (AMD EPYC)."]}